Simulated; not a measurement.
{"material": "P2₁ HfZrO₄(001) [ferroelectric hafnia (100)] on R3m Sb₂TeSe₂(0001)", "family": "junctions of semiconductors and insulators", "design": {"substrate": "Sb2TeSe2", "film": "HfZrO4 P2_1", "fit": 1}, "method": "One abrupt interface between two stoichiometric slabs in vacuum, at 0 K, with the film strained to the substrate. Indices are on the axes of each space group's standard setting. Each crystal was relaxed beforehand in r²SCAN+rVV10 in VASP. The learned potential PET-MAD ranked its faces and endings, and with D3 chose the arrangement, and but for magnetic metals and some other magnets set the film's thinning and inner displacements and each slab's far face, which DFT holds as they are. r²SCAN+rVV10 in our DFT code (PAW, 480 eV, dipole correction) relaxed up to 6 Å on each side of the interface, and the same atoms of each slab alone, for up to three pairs of endings. The values are those of the pair with the highest work of separation less the cost of its two cuts, which is the potential's less what the bare slabs gain in DFT. Band edges are those of the unstrained bulk crystals in HSE06, plus any spin–orbit shift, lined up by the atoms' potentials in each slab's middle, and followed to the interface along any field there. The spin–orbit shifts of Sb₂TeSe₂ are HSE06's own, on that build. They're how far the whole zone's edges move, against the mean potential, when the coupling is turned on. The spin–orbit shifts of HfZrO₄ are from r²SCAN in VASP. A bare slab's levels follow its field only until a band edge reaches the Fermi level, but the dipole follows it all the way, as the joined cell's levels do.", "check_against_measurements": {"summary": "The valence offsets were compared with published measurements on 103 pairs, whatever face was measured, and the conduction offsets on 40, many of them derived from measured gaps. They were 0.91 and 0.93 eV off (root mean square). Half of the valence offsets were within 0.38 eV, but 19 missed by over 1 eV, and the worst by 3.9 eV. Sorted afterwards, those with a face that is said to be made neutral by a partly filled plane, or with a warning of a field, did no better than predicting no change, and those with a gap of over 6 eV were about 1.2 eV off. The work and the dipole are unchecked. About a fifth of the library was added after this comparison: most of its magnets, ordered alloys and semimetals, every crystal of over 24 atoms, and those with Pr, Nd or a noble gas.", "properties": {"valence offset": {"bar": "missed, with a mean error in a change of 0.92 eV, against a bar of 0.35 and 1.76 for predicting no change", "least_change_taken_as_resolved": "0.95 eV"}, "conduction offset": {"bar": "missed, with a mean error in a change of 0.70 eV, against a bar of 0.35 and 1.42 for predicting no change", "least_change_taken_as_resolved": "0.95 eV"}}}, "known_limit": "Our DFT code often warns that a k-mesh, which is shifted off Γ, lacks the crystal's symmetry. For 107 bulk crystals with that warning, the HSE06 gaps were within 0.1 eV of VASP's. Its effect on the slabs is untested.", "warnings": ["Under this face, HfZrO₄'s ordered cell has planes with unlike shares of Hf and Zr, where a random alloy's are alike. So its bare levels and the values belong to this ordering and ending, and needn't be the alloy's.", "HfZrO₄ is a small ordered cell, which stands for a crystal whose mixed atoms are usually disordered. Its gap and band edges may differ from a random one's by a few tenths of an eV.", "Nothing tests how far the two crystals would react in time, or whether this interface could be grown. Other faces, endings or oxygen contents can give very different values."], "caution": "Some of these results are doubtful; see the notes after them.", "substrate": {"formula": "Sb2TeSe2", "space_group": "R3m", "lattice_lengths_A": [4.113, 4.113, 29.757], "face": "(0001)", "cells_in_the_ending": 1, "outer_planes_before_relaxing": "Te, Sb at 1.8 Å", "on_the_relaxed_bare_face": "each element's outermost atom lies at a depth of 0.0 Å for Te, 1.8 Å for Sb and 3.6 Å for Se", "hse06_gap_eV": 0.33, "r2scan_rvv10_gap_without_spin_orbit_coupling_eV": 0.57, "spin_orbit_coupling_included": true, "bare_ionisation_energy_eV": null, "bare_electron_affinity_eV": null}, "film": {"formula": "HfZrO4", "space_group": "P2_1", "lattice_lengths_A": [5.039, 5.06, 5.247], "face": "(001)", "cells_in_the_ending": 1, "outer_planes_before_relaxing": "O, O at 0.5 Å, Hf at 1.0 Å, Hf at 1.4 Å (the cut goes through a plane of O₂, and leaves it partly filled, with O)", "on_the_relaxed_bare_face": "each element's outermost atom lies at a depth of 0.0 Å for O, 1.0 Å for Hf and 3.6 Å for Zr", "note": "The lattice lengths are the unstrained crystal's, and the bare levels the strained film's.", "hse06_gap_eV": 5.7, "r2scan_rvv10_gap_without_spin_orbit_coupling_eV": 4.6, "spin_orbit_coupling_included": true, "bare_ionisation_energy_eV": 8.89, "bare_electron_affinity_eV": 3.19}, "fit": "3 cells of HfZrO₄(001) on 5 of Sb₂TeSe₂(0001), with [110] along [10-10], in 73.3 Å² and 219 atoms; the film is strained by −0.2% and −4.0% in the plane and +1.8% along its normal", "values": {"valence_offset_eV": -3.73, "conduction_offset_eV": 1.64, "work_of_separation_J_per_m2": 0.32, "shortest_distance_across_A": 3.23, "interface_dipole_eV": 0.21, "alignment": "straddling (type I), with the lower conduction edge in Sb₂TeSe₂ and the higher valence edge in Sb₂TeSe₂"}, "standard_errors": {"valence_offset_eV": 0.12, "conduction_offset_eV": 0.12, "interface_dipole_eV": 0.12}, "definitions": {"valence_offset_eV": "The film's valence edge less the substrate's.", "conduction_offset_eV": "The film's conduction edge less the substrate's.", "work_of_separation_J_per_m2": "The energy to part the interface into two relaxed slabs, with the film still strained.", "shortest_distance_across_A": "The shortest distance between an atom of the substrate and one of the film.", "interface_dipole_eV": "How far joining raises the film's levels against the substrate's, from where a common vacuum level puts them.", "standard_errors": "Rough allowances for tied endings, a field in a slab, charge in r²SCAN's bands or a semimetal's gap on the k-mesh. They aren't statistical, and leave out the method's own error."}, "search": ["the learned potential PET-MAD, with D3's dispersion, relaxed 32 placings of 2 pairs of endings, and has a work of separation of 0.39 J/m² for this one", "Sb₂TeSe₂ ends, before relaxing and in one cell of its face, in Te, Sb at 1.8 Å", "HfZrO₄ ends, before relaxing and in one cell of its face, in O, O at 0.5 Å, Hf at 1.0 Å, Hf at 1.4 Å (the cut goes through a plane of O₂, and leaves it partly filled, with O)", "HfZrO₄'s indices are on its ordered cell's axes, and its (001) is the (100) face of its parent ferroelectric hafnia", "HfZrO₄ is chiral, and the search may have laid it in either hand"], "other_endings": ["in the same DFT with HfZrO₄ ending in O, O at 0.5 Å, Zr at 1.1 Å, Zr at 1.4 Å (the cut goes through a plane of O₂, and leaves it partly filled, with O), which ranks 0.63 J/m² behind: valence offset −3.06 eV, conduction offset +2.31 eV, dipole +0.05 eV and work of separation 0.08 J/m², with a bare ionisation energy of 8.06 eV for HfZrO₄ and O–Te nearest across (its joined cell's furthest atom, of O, moved 0.57 Å; less sure, for a field in a slab and a rearranged bare slab)"], "bonding": "shortest distance across 3.23 Å (O–Te, the film's atom first); contacts within 1.17 times their covalent radii and 0.7 Å of both atoms' shortest: none", "structure": {"cell_A": [[0.0, 7.125, 0.0], [-10.284, -3.562, 0.0], [0.0, 0.0, 64.0]], "symbols": "Se Sb Se Sb Te Se Sb Se Sb Te Se Sb Se Sb Te Se Sb Se Sb Te Se Sb Se Sb Te Se Sb Se Sb Te Se Sb Se Sb Te Se Sb Se Sb Te Se Sb Se Sb Te Se Sb Se Sb Te Se Sb Se Sb Te Se Sb Se Sb Te Se Sb Se Sb Te Se Sb Se Sb Te Se Sb Se Sb Te O O Zr Zr O O O O Hf Hf O O O O Zr Zr O O O O Hf Hf O O O O Zr Zr O O O O Hf Hf O O O O Zr Zr O O O O Hf Hf O O O O Zr Zr O O O O Hf Hf O O O O Zr Zr O O O O Hf Hf O O O O Zr Zr O O O O Hf Hf O O O O Zr Zr O O O O Hf Hf O O O O Zr Zr O O O O Hf Hf O O O O Zr Zr O O O O Hf Hf O O O O Zr Zr O O O O Hf Hf O O O O Zr Zr O O O O Hf Hf O O", "substrate_atoms": 75, "positions_from_the_learned_potential_A": [[-8.22, 2.37, 6.81], [-6.17, 3.56, 8.31], [-6.16, 1.19, 10.14], [-8.23, 2.37, 11.99], [-8.23, 0.0, 13.76], [-6.17, 1.19, 16.75], [-8.23, 2.37, 18.25], [-8.23, 0.0, 20.06], [-6.17, 1.19, 21.91], [-8.23, 2.37, 23.68], [-8.23, 0.0, 26.67], [-6.17, 1.19, 28.17], [-8.23, 2.36, 29.97], [-4.13, -0.03, 31.85], [-6.16, 1.17, 33.58], [-4.11, 2.37, 6.81], [-2.05, 3.56, 8.31], [-2.05, 1.19, 10.14], [-4.11, 2.37, 11.99], [-4.11, 0.0, 13.76], [-2.06, 1.19, 16.75], [-4.11, 2.37, 18.25], [-4.11, 0.0, 20.06], [-2.06, 1.19, 21.91], [-4.11, 2.37, 23.68], [-4.11, 0.0, 26.67], [-2.06, 1.19, 28.17], [-4.12, 2.39, 29.97], [-0.0, 7.1, 31.85], [-2.06, 1.17, 33.58], [-6.17, -1.19, 6.81], [-4.11, -0.0, 8.31], [-4.11, 4.75, 10.14], [-6.17, -1.19, 11.99], [-6.17, 3.56, 13.76], [-4.11, 4.75, 16.75], [-6.17, -1.19, 18.25], [-6.17, 3.56, 20.06], [-4.11, 4.75, 21.91], [-6.17, -1.19, 23.68], [-6.17, 3.56, 26.67], [-4.11, 4.75, 28.17], [-6.16, -1.19, 29.96], [-2.06, 3.54, 31.83], [-4.12, 4.75, 33.57], [-10.28, -1.19, 6.81], [-8.22, -0.0, 8.31], [-8.22, -2.37, 10.14], [-10.28, -1.19, 11.99], [-10.28, 3.56, 13.76], [-8.23, -2.37, 16.75], [-0.0, 2.37, 18.25], [-10.28, -3.56, 20.06], [-8.23, -2.37, 21.91], [-10.28, -1.19, 23.68], [-10.28, -3.56, 26.67], [-8.23, -2.37, 28.17], [-0.0, 2.39, 29.97], [-6.17, 3.54, 31.85], [-8.26, -2.4, 33.58], [-2.05, 5.94, 6.81], [-10.28, 3.56, 8.31], [-10.28, 1.19, 10.14], [-2.06, 5.94, 11.99], [-2.06, 3.56, 13.76], [-10.28, 1.19, 16.75], [-2.06, 5.94, 18.25], [-2.06, 3.56, 20.06], [-10.28, 1.19, 21.91], [-2.06, 5.94, 23.68], [-2.06, 3.56, 26.67], [-0.0, 4.75, 28.17], [-2.06, 5.93, 29.95], [-8.25, -0.02, 31.84], [-0.0, 4.74, 33.56], [-1.95, 4.66, 57.19], [-1.88, 1.29, 57.04], [-3.69, 1.18, 56.17], [-0.18, 1.15, 56.03], [-3.26, -0.56, 55.34], [-3.62, 2.87, 55.04], [-5.29, 1.05, 54.53], [-1.55, 1.28, 54.2], [-1.93, 6.44, 53.6], [-2.03, 3.01, 53.27], [-3.56, -0.01, 52.68], [-0.42, 6.63, 52.24], [-2.14, 4.85, 51.96], [-1.83, 1.87, 51.44], [-3.76, 1.2, 50.91], [-0.22, 1.05, 50.56], [-3.03, -0.49, 50.05], [-3.56, 2.76, 49.48], [-5.28, 0.98, 49.3], [-1.34, 1.29, 48.74], [-1.93, 6.39, 48.25], [-2.04, 2.98, 47.9], [-3.54, 0.05, 47.37], [-0.44, 6.63, 46.82], [-2.15, 4.85, 46.67], [-1.83, 1.87, 46.1], [-3.76, 1.2, 45.56], [-0.23, 1.05, 45.21], [-3.03, -0.49, 44.71], [-3.56, 2.76, 44.14], [-5.28, 0.98, 43.96], [-1.34, 1.29, 43.4], [-1.93, 6.39, 42.91], [-2.05, 2.99, 42.56], [-3.54, 0.05, 42.03], [-0.43, 6.63, 41.5], [-2.13, 4.84, 41.24], [-1.85, 1.8, 40.78], [-3.74, 1.2, 40.2], [-0.23, 1.06, 39.89], [-3.23, -0.53, 39.26], [-3.62, 2.81, 38.9], [-5.35, 1.05, 38.39], [-1.59, 1.22, 38.11], [-1.93, -0.65, 37.47], [-2.03, 2.93, 37.27], [-3.63, -0.51, 36.44], [-0.29, 6.44, 36.28], [-8.8, -2.46, 57.19], [-8.74, 1.29, 57.04], [-0.26, 4.74, 56.17], [-7.04, 1.15, 56.03], [-10.12, -0.56, 55.34], [-0.19, 6.43, 55.04], [-1.87, 4.61, 54.53], [-8.41, 1.28, 54.2], [-8.79, -0.69, 53.6], [-8.88, 3.01, 53.27], [-0.13, 3.55, 52.68], [-7.28, -0.49, 52.24], [-8.99, -2.27, 51.96], [-8.68, 1.87, 51.44], [-0.33, 4.76, 50.91], [-7.08, 1.05, 50.56], [-9.89, -0.49, 50.05], [-0.14, 6.33, 49.48], [-1.85, 4.55, 49.3], [-8.2, 1.29, 48.74], [-8.78, -0.73, 48.25], [-8.9, 2.98, 47.9], [-0.12, 3.61, 47.37], [-7.29, -0.5, 46.82], [-9.01, -2.28, 46.67], [-8.68, 1.87, 46.1], [-0.34, 4.76, 45.56], [-7.08, 1.05, 45.21], [-9.89, -0.49, 44.71], [-0.14, 6.33, 44.14], [-1.85, 4.55, 43.96], [-8.2, 1.29, 43.4], [-8.78, -0.73, 42.91], [-8.9, 2.99, 42.56], [-0.12, 3.62, 42.03], [-7.28, -0.5, 41.5], [-8.99, -2.28, 41.25], [-8.71, 1.8, 40.78], [-0.31, 4.76, 40.2], [-7.09, 1.06, 39.88], [-10.08, -0.52, 39.26], [-0.19, 6.37, 38.91], [-1.92, 4.61, 38.37], [-8.44, 1.22, 38.1], [-8.79, -0.65, 37.47], [-8.88, 2.94, 37.29], [-0.2, 3.04, 36.44], [-7.14, -0.7, 36.27], [-5.38, 1.1, 57.19], [-5.31, 4.85, 57.04], [-7.12, -2.38, 56.17], [-3.61, 4.71, 56.03], [-6.69, 3.01, 55.34], [-7.05, -0.69, 55.04], [-8.72, -2.51, 54.53], [-4.98, 4.85, 54.2], [-5.36, 2.87, 53.6], [-5.45, -0.56, 53.27], [-6.98, 3.55, 52.68], [-3.85, 3.07, 52.24], [-5.57, 1.29, 51.96], [-5.26, -1.69, 51.44], [-7.19, -2.37, 50.91], [-3.65, 4.61, 50.56], [-6.46, 3.08, 50.05], [-6.99, -0.8, 49.48], [-8.71, -2.58, 49.3], [-4.77, 4.85, 48.74], [-5.36, 2.83, 48.25], [-5.47, -0.58, 47.9], [-6.97, 3.61, 47.37], [-3.86, 3.07, 46.82], [-5.58, 1.28, 46.67], [-5.26, -1.69, 46.1], [-7.19, -2.37, 45.56], [-3.65, 4.61, 45.21], [-6.46, 3.08, 44.71], [-6.99, -0.8, 44.14], [-8.71, -2.58, 43.96], [-4.77, 4.85, 43.4], [-5.36, 2.83, 42.91], [-5.47, -0.58, 42.56], [-6.97, 3.62, 42.03], [-3.86, 3.07, 41.5], [-5.56, 1.28, 41.24], [-5.28, -1.76, 40.77], [-7.17, -2.37, 40.2], [-3.66, 4.62, 39.88], [-6.66, 3.04, 39.26], [-7.04, -0.75, 38.91], [-8.77, -2.51, 38.4], [-5.01, 4.78, 38.1], [-5.36, 2.91, 37.47], [-5.45, -0.62, 37.28], [-7.06, 3.05, 36.44], [-3.72, 2.84, 36.27]], "relaxed_positions_A": [[-8.22, 2.37, 6.81], [-6.17, 3.56, 8.31], [-6.16, 1.19, 10.14], [-8.23, 2.37, 11.99], [-8.23, 0.0, 13.76], [-6.17, 1.19, 16.75], [-8.23, 2.37, 18.25], [-8.23, 0.0, 20.06], [-6.17, 1.19, 21.91], [-8.23, 2.37, 23.68], [-8.23, 0.0, 26.67], [-6.17, 1.19, 28.17], [-8.23, 2.36, 30.01], [-4.12, -0.02, 31.86], [-6.15, 1.18, 33.62], [-4.11, 2.37, 6.81], [-2.05, 3.56, 8.31], [-2.05, 1.19, 10.14], [-4.11, 2.37, 11.99], [-4.11, 0.0, 13.76], [-2.06, 1.19, 16.75], [-4.11, 2.37, 18.25], [-4.11, 0.0, 20.06], [-2.06, 1.19, 21.91], [-4.11, 2.37, 23.68], [-4.11, 0.0, 26.67], [-2.06, 1.19, 28.17], [-4.12, 2.39, 30.01], [0.0, 7.11, 31.86], [-2.04, 1.18, 33.62], [-6.17, -1.19, 6.81], [-4.11, -0.0, 8.31], [-4.11, 4.75, 10.14], [-6.17, -1.19, 11.99], [-6.17, 3.56, 13.76], [-4.11, 4.75, 16.75], [-6.17, -1.19, 18.25], [-6.17, 3.56, 20.06], [-4.11, 4.75, 21.91], [-6.17, -1.19, 23.68], [-6.17, 3.56, 26.67], [-4.11, 4.75, 28.17], [-6.16, -1.2, 30.01], [-2.05, 3.54, 31.8], [-4.13, 4.76, 33.61], [-10.28, -1.19, 6.81], [-8.22, -0.0, 8.31], [-8.22, -2.37, 10.14], [-10.28, -1.19, 11.99], [-10.28, 3.56, 13.76], [-8.23, -2.37, 16.75], [0.0, 2.37, 18.25], [-10.28, -3.56, 20.06], [-8.23, -2.37, 21.91], [-10.28, -1.19, 23.68], [-10.28, -3.56, 26.67], [-8.23, -2.37, 28.17], [0.0, 2.4, 30.02], [-6.16, 3.55, 31.85], [-8.26, -2.4, 33.62], [-2.05, 5.94, 6.81], [-10.28, 3.56, 8.31], [-10.28, 1.19, 10.14], [-2.06, 5.94, 11.99], [-2.06, 3.56, 13.76], [-10.28, 1.19, 16.75], [-2.06, 5.94, 18.25], [-2.06, 3.56, 20.06], [-10.28, 1.19, 21.91], [-2.06, 5.94, 23.68], [-2.06, 3.56, 26.67], [0.0, 4.75, 28.17], [-2.07, 5.92, 29.99], [-8.24, -0.02, 31.83], [0.01, 4.74, 33.58], [-1.95, 4.66, 57.19], [-1.89, 1.28, 57.04], [-3.7, 1.17, 56.17], [-0.19, 1.14, 56.03], [-3.27, -0.57, 55.34], [-3.62, 2.86, 55.04], [-5.3, 1.04, 54.53], [-1.56, 1.27, 54.2], [-1.94, 6.43, 53.6], [-2.03, 3.0, 53.27], [-3.56, -0.02, 52.68], [-0.43, 6.62, 52.24], [-2.14, 4.84, 51.96], [-1.83, 1.86, 51.44], [-3.77, 1.19, 50.91], [-0.23, 1.04, 50.56], [-3.04, -0.5, 50.05], [-3.57, 2.75, 49.48], [-5.28, 0.97, 49.3], [-1.35, 1.28, 48.74], [-1.93, 6.38, 48.25], [-2.05, 2.98, 47.9], [-3.55, 0.04, 47.37], [-0.44, 6.62, 46.82], [-2.16, 4.84, 46.67], [-1.83, 1.86, 46.1], [-3.77, 1.19, 45.56], [-0.23, 1.04, 45.21], [-3.04, -0.5, 44.71], [-3.57, 2.76, 44.14], [-5.28, 0.97, 43.96], [-1.35, 1.28, 43.4], [-1.93, 6.38, 42.91], [-2.05, 2.98, 42.56], [-3.55, 0.04, 42.03], [-0.44, 6.63, 41.52], [-2.14, 4.83, 41.25], [-1.85, 1.81, 40.79], [-3.74, 1.2, 40.19], [-0.24, 1.07, 39.88], [-3.2, -0.53, 39.3], [-3.61, 2.82, 38.92], [-5.34, 1.04, 38.39], [-1.6, 1.22, 38.14], [-1.92, -0.64, 37.46], [-2.03, 2.92, 37.26], [-3.62, -0.5, 36.48], [-0.29, 6.44, 36.3], [-8.81, -2.47, 57.19], [-8.74, 1.28, 57.04], [-0.27, 4.73, 56.17], [-7.04, 1.14, 56.03], [-10.12, -0.57, 55.34], [-0.2, 6.42, 55.04], [-1.87, 4.6, 54.53], [-8.41, 1.27, 54.2], [-8.8, -0.7, 53.6], [-8.89, 3.0, 53.27], [-0.13, 3.54, 52.68], [-7.28, -0.5, 52.24], [-9.0, -2.28, 51.96], [-8.69, 1.86, 51.44], [-0.34, 4.75, 50.91], [-7.08, 1.04, 50.56], [-9.89, -0.5, 50.05], [-0.14, 6.32, 49.48], [-1.86, 4.54, 49.3], [-8.2, 1.28, 48.74], [-8.79, -0.74, 48.25], [-8.9, 2.98, 47.9], [-0.12, 3.61, 47.37], [-7.3, -0.51, 46.82], [-9.01, -2.29, 46.67], [-8.69, 1.86, 46.1], [-0.34, 4.75, 45.56], [-7.09, 1.04, 45.21], [-9.89, -0.5, 44.71], [-0.14, 6.32, 44.14], [-1.86, 4.54, 43.96], [-8.2, 1.28, 43.4], [-8.79, -0.74, 42.91], [-8.91, 2.98, 42.56], [-0.12, 3.61, 42.03], [-7.29, -0.5, 41.52], [-8.99, -2.29, 41.26], [-8.71, 1.81, 40.79], [-0.32, 4.76, 40.19], [-7.1, 1.07, 39.87], [-10.05, -0.53, 39.3], [-0.18, 6.38, 38.92], [-1.91, 4.6, 38.38], [-8.46, 1.22, 38.12], [-8.78, -0.65, 37.46], [-8.88, 2.94, 37.27], [-0.19, 3.05, 36.48], [-7.15, -0.71, 36.3], [-5.38, 1.09, 57.19], [-5.31, 4.84, 57.04], [-7.12, -2.39, 56.17], [-3.61, 4.7, 56.03], [-6.7, 3.0, 55.34], [-7.05, -0.7, 55.04], [-8.73, -2.52, 54.53], [-4.99, 4.84, 54.2], [-5.37, 2.86, 53.6], [-5.46, -0.57, 53.27], [-6.99, 3.54, 52.68], [-3.85, 3.06, 52.24], [-5.57, 1.28, 51.96], [-5.26, -1.7, 51.44], [-7.19, -2.38, 50.91], [-3.66, 4.6, 50.56], [-6.46, 3.07, 50.05], [-7.0, -0.81, 49.48], [-8.71, -2.59, 49.3], [-4.77, 4.84, 48.74], [-5.36, 2.82, 48.25], [-5.48, -0.59, 47.9], [-6.98, 3.61, 47.37], [-3.87, 3.06, 46.82], [-5.58, 1.27, 46.67], [-5.26, -1.7, 46.1], [-7.2, -2.38, 45.56], [-3.66, 4.6, 45.21], [-6.47, 3.07, 44.71], [-7.0, -0.81, 44.14], [-8.71, -2.59, 43.96], [-4.77, 4.84, 43.4], [-5.36, 2.82, 42.91], [-5.48, -0.59, 42.56], [-6.98, 3.61, 42.03], [-3.86, 3.06, 41.52], [-5.56, 1.27, 41.25], [-5.28, -1.76, 40.78], [-7.17, -2.37, 40.19], [-3.67, 4.63, 39.87], [-6.62, 3.04, 39.29], [-7.04, -0.74, 38.92], [-8.77, -2.52, 38.4], [-5.02, 4.79, 38.12], [-5.35, 2.91, 37.46], [-5.45, -0.63, 37.26], [-7.05, 3.05, 36.48], [-3.72, 2.85, 36.29]], "largest_force_eV_per_A": 0.022}, "notes_on_the_results": {"warnings": ["The slab of Sb₂TeSe₂ carries a field, by which its levels are put 0.77 eV lower at the interface than in its middle. The values are less sure for that.", "In the slab of Sb₂TeSe₂, the elements' potentials have shifted from the bulk's by amounts that differ by 0.33 eV, and their mean places its edges.", "Spin–orbit coupling may close or invert Sb₂TeSe₂'s gap, so its edges may be out by a few tenths of an eV.", "HfZrO₄'s bare levels, and so the dipole, are those of its partly filled plane, and may be far from a real surface's. So may the line-up, where the crystals hardly bond.", "The comparison with measurements had no search of the whole zone, and took every spin–orbit shift from r²SCAN, so it doesn't test how the edges of Sb₂TeSe₂ are found here."], "why_null": "Values of bare_ionisation_energy_eV and bare_electron_affinity_eV that aren't known to be sound are left out."}, "run_times": ["structure search with the learned potential PET-MAD and D3 (219 atoms): 574 s on 16 vCPUs (AMD EPYC).", "r²SCAN+rVV10 potentials and edges of a bulk crystal in our DFT code, 2 runs (5 to 12 atoms): 6 to 9 s each on 16 vCPUs (AMD EPYC).", "HSE06 band edges of a bulk crystal in our DFT code, 2 runs (5 to 12 atoms): 15 to 21 s each on 16 vCPUs (Intel Xeon).", "r²SCAN+rVV10 relaxation of a slab in our DFT code, 5 runs (75 to 219 atoms): 125 to 3,366 s each on 16 vCPUs (AMD EPYC).", "r²SCAN+rVV10 single point of a slab in our DFT code, 5 runs (75 to 219 atoms): 92 to 718 s each on 16 vCPUs (AMD EPYC).", "HSE06 band edges of Sb₂TeSe₂, at listed points and over the zone, in our DFT code (5 atoms): 22 s on 16 vCPUs (Intel Xeon).", "HSE06 band edges of Sb₂TeSe₂ over the zone, without and with spin–orbit coupling, each started from r²SCAN, in our DFT code (5 atoms): 251 s on 16 vCPUs (Intel Xeon).", "HSE06 band edges of HfZrO₄, at listed points and over the zone, in our DFT code (12 atoms): 19 s on 16 vCPUs (AMD EPYC)."]}